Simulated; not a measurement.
{"material": "P6₃/mmc Ta₂GaC(0001) on Pnma Sr₂Ge(100)", "family": "metals on semiconductors and insulators", "design": {"substrate": "Sr2Ge", "film": "Ta2GaC", "fit": 1}, "method": "One abrupt interface between two stoichiometric slabs in vacuum, at 0 K, with the film strained to the substrate. Indices are on the axes of each space group's standard setting. Each crystal was relaxed beforehand in r²SCAN+rVV10 in VASP. The learned potential PET-MAD ranked its faces and endings, and with D3 chose the arrangement, and but for magnetic metals and some other magnets set the film's thinning and inner displacements and each slab's far face, which DFT holds as they are. r²SCAN+rVV10 in our DFT code (PAW, 480 eV, dipole correction) relaxed up to 6 Å on each side of the interface, and the same atoms of each slab alone, for up to three pairs of endings. The values are those of the pair with the highest work of separation less the cost of its two cuts, which is the potential's less what the bare slabs gain in DFT. Band edges are those of the unstrained bulk crystals in HSE06, plus any spin–orbit shift from r²SCAN in VASP, lined up by the atoms' potentials in each slab's middle, and followed to the interface along any field there.", "check_against_measurements": {"summary": "The barriers were compared with published measurements on 249 pairs, whatever face was measured and with a pair's two barriers related by its measured gap, and were 0.45 eV off for electrons and 0.53 for holes (root mean square), with the largest misses on wide gaps. Their differences between two substrates under one metal beat predicting none, though for electrons only narrowly without the gaps of over 5 eV, but those between two metals on one substrate didn't: they were 0.44 eV off against 0.38, though 70% of those measured at 0.2 eV or more had the right sign. The works were compared with those of 62 pairs, mostly from liquid drops on ceramics or glass and then raised by 28% (the median by which the solid metals' calculated surface energies exceed their liquids' measured surface tensions), and were 0.76 J/m² too high on average, most of all on nitrides, SiC and diamond, and their differences were worse than predicting none (1.04 against 0.54 J/m²). The dipole is unchecked. Where two metals' barriers were calculated to differ by 0.65 eV or more, the measured difference was typically a third of that, so a ranking of metals is the calculation's, and may not hold in real contacts. The 25 electron barriers that were calculated at 0.6 eV or less, with 1.5 eV or more for holes, were 0.5 eV too low on average. About a fifth of the library was added after this comparison: most of its magnets, ordered alloys and semimetals, every crystal of over 24 atoms, and those with Pr, Nd or a noble gas. Eleven electron barriers with those metals, seven of them Cr's, were then 0.77 eV off, or 0.43 without Cr on BN, which was 2.2 eV too low. Three more were stopped unfinished.", "properties": {"electron barrier": {"bar": "missed, with an error in a change of substrate of 0.63 eV, against a bar of 0.40 and 1.31 for predicting no change", "least_change_taken_as_resolved": "0.65 eV"}, "hole barrier": {"bar": "missed, with an error in a change of substrate of 0.80 eV, against a bar of 0.40 and 1.71 for predicting no change", "least_change_taken_as_resolved": "0.8 eV"}}, "failed": {"a barrier's change between two metals on one substrate": "an error of 0.44 eV, against a bar of 0.40 and 0.38 for predicting no change", "work of separation": "an error in a change of 1.04 J/m², against a bar of 0.45 and 0.54 for predicting no change"}}, "known_limit": "Against measurements of liquid metals on crystals with a gap, this method's works of separation did worse than predicting no change. They are those of ideal, clean faces, and can be many times the measured ones, above all on diamond, SiC and nitrides.", "warnings": ["Nothing tests how far the two crystals would react in time, or whether this interface could be grown. Other faces, endings or oxygen contents can give very different values."], "caution": "Some of these results are doubtful; see the notes after them.", "substrate": {"formula": "Sr2Ge", "space_group": "Pnma", "lattice_lengths_A": [8.11, 5.14, 9.569], "face": "(100)", "cells_in_the_ending": 1, "outer_planes_before_relaxing": "Sr, Sr at 1.1 Å, Ge₂ at 1.9 Å, Sr at 2.7 Å", "on_the_relaxed_bare_face": "each element's outermost atom lies at a depth of 0.0 Å for Sr and 1.3 Å for Ge", "hse06_gap_eV": 0.78, "r2scan_rvv10_gap_without_spin_orbit_coupling_eV": 0.64, "spin_orbit_coupling_included": true, "bare_ionisation_energy_eV": 2.41, "bare_electron_affinity_eV": 1.63}, "film": {"formula": "Ta2GaC", "space_group": "P6_3/mmc", "lattice_lengths_A": [3.097, 3.097, 13.534], "face": "(0001)", "cells_in_the_ending": 1, "outer_planes_before_relaxing": "Ga, Ta at 2.1 Å", "on_the_relaxed_bare_face": "each element's outermost atom lies at a depth of 0.0 Å for Ga, 2.2 Å for Ta and 3.5 Å for C", "note": "The lattice lengths are the unstrained crystal's, and the bare levels the strained film's.", "bare_work_function_eV": 4.63}, "fit": "6 cells of Ta₂GaC(0001) on 1 of Sr₂Ge(100), with [1-100] along [010], in 49.2 Å² and 84 atoms; the film is strained by +3.0% and −4.2% in the plane and +0.5% along its normal", "values": {"electron_barrier_eV": -0.03, "hole_barrier_eV": 0.81, "work_of_separation_J_per_m2": 1.51, "shortest_distance_across_A": 2.63, "interface_dipole_eV": 3.03}, "standard_errors": {"work_of_separation_J_per_m2": 0.17, "electron_barrier_eV": 0.36, "hole_barrier_eV": 0.36, "interface_dipole_eV": 0.23, "shortest_distance_across_A": 0.16}, "definitions": {"electron_barrier_eV": "The substrate's conduction edge less the Fermi level.", "hole_barrier_eV": "The Fermi level less the substrate's valence edge.", "work_of_separation_J_per_m2": "The energy to part the interface into two relaxed slabs, with the film still strained.", "shortest_distance_across_A": "The shortest distance between an atom of the substrate and one of the film.", "interface_dipole_eV": "How far joining raises the film's levels against the substrate's, from where a common vacuum level puts them.", "standard_errors": "Rough allowances for tied endings, a field in a slab, charge in r²SCAN's bands or a semimetal's gap on the k-mesh. They aren't statistical, and leave out the method's own error."}, "search": ["the learned potential PET-MAD, with D3's dispersion, relaxed 32 placings of 2 pairs of endings, and has a work of separation of 1.38 J/m² for this one", "Sr₂Ge ends, before relaxing and in one cell of its face, in Sr, Sr at 1.1 Å, Ge₂ at 1.9 Å, Sr at 2.7 Å", "Ta₂GaC ends, before relaxing and in one cell of its face, in Ga, Ta at 2.1 Å"], "other_endings": ["in the same DFT with Ta₂GaC ending in Ta, C at 1.2 Å, Ta at 2.5 Å, which ranks 0.24 J/m² behind: electron barrier 0.58 eV, hole barrier 0.20 eV, dipole +2.82 eV and work of separation 1.17 J/m², with a bare work function of 5.03 eV for Ta₂GaC and Ta–Sr nearest across (its joined cell's furthest atom, of Sr, moved 0.65 Å)", "another pair of endings ties with the first, in this ranking or in the potential's alone, so its values could have come first"], "bonding": "shortest distance across 2.63 Å (Ga–Ge, the film's atom first); contacts within 1.17 times their covalent radii and 0.7 Å of both atoms' shortest: Ga–Ge 6.1 per nm² at 2.63–2.83 Å, Ga–Sr 20.3 per nm² at 2.88–3.49 Å", "structure": {"cell_A": [[5.14, 0.0, 0.0], [0.0, 9.569, 0.0], [0.0, 0.0, 50.4]], "symbols": "Sr Sr Ge Ge Sr Sr Sr Sr Ge Ge Sr Sr Sr Sr Ge Ge Sr Sr Sr Sr Ge Ge Sr Sr Sr Sr Ge Ge Sr Sr Sr Sr Ge Ge Sr Sr Ta C Ta Ga Ta C Ta Ga Ta C Ta Ga Ta C Ta Ga Ta C Ta Ga Ta C Ta Ga Ta C Ta Ga Ta C Ta Ga Ta C Ta Ga Ta C Ta Ga Ta C Ta Ga Ta C Ta Ga", "substrate_atoms": 36, "positions_from_the_learned_potential_A": [[1.29, 7.73, 7.22], [1.28, 3.78, 7.7], [3.86, 5.86, 8.45], [1.29, 0.98, 8.92], [3.86, 9.0, 9.57], [3.86, 3.12, 10.55], [1.29, 6.47, 10.91], [1.28, 0.75, 12.08], [3.86, 8.6, 12.78], [1.29, 3.81, 12.83], [3.86, 5.54, 13.6], [3.86, 1.68, 14.68], [1.29, 7.89, 14.98], [1.29, 4.03, 16.06], [3.86, 5.76, 16.83], [1.29, 0.97, 16.89], [3.86, 8.82, 17.65], [3.86, 3.11, 18.74], [1.29, 6.46, 19.04], [1.29, 0.75, 20.12], [3.86, 8.6, 20.89], [1.29, 3.81, 20.94], [3.86, 5.54, 21.71], [3.86, 1.68, 22.79], [1.29, 7.89, 23.09], [1.29, 4.03, 24.17], [3.86, 5.76, 24.94], [1.29, 0.97, 25.0], [3.86, 8.85, 25.77], [3.85, 2.9, 26.61], [1.26, 6.54, 26.88], [1.32, 0.59, 28.49], [3.92, 8.67, 29.04], [1.29, 3.74, 28.56], [3.83, 5.64, 29.04], [4.06, 2.27, 30.37], [2.65, 9.41, 43.18], [0.93, 9.41, 41.9], [1.77, 1.43, 40.64], [2.56, 9.4, 38.51], [1.79, 1.44, 36.34], [0.96, 9.42, 35.09], [2.72, 9.4, 33.79], [1.66, 1.19, 31.72], [2.65, 3.03, 43.18], [0.93, 3.03, 41.9], [1.77, 4.62, 40.64], [2.56, 3.02, 38.51], [1.77, 4.59, 36.35], [0.95, 3.01, 35.05], [2.67, 3.05, 33.75], [1.45, 3.86, 31.22], [0.08, 1.43, 43.18], [3.5, 1.43, 41.9], [4.34, 3.03, 40.64], [5.13, 1.43, 38.51], [4.35, 3.02, 36.33], [3.49, 1.44, 35.07], [0.09, 1.4, 33.87], [3.6, 4.93, 31.83], [2.65, 6.22, 43.18], [0.93, 6.22, 41.9], [1.77, 7.81, 40.64], [2.56, 6.21, 38.51], [1.79, 7.84, 36.38], [0.94, 6.21, 35.17], [2.64, 6.27, 33.9], [2.6, 7.94, 31.37], [0.08, 4.62, 43.18], [3.5, 4.62, 41.9], [4.34, 6.22, 40.64], [5.13, 4.62, 38.51], [4.35, 6.21, 36.38], [3.51, 4.62, 35.1], [0.12, 4.65, 33.84], [0.62, 6.44, 31.61], [0.08, 7.81, 43.18], [3.5, 7.81, 41.9], [4.34, 9.41, 40.64], [5.13, 7.81, 38.51], [4.34, 9.43, 36.36], [3.52, 7.82, 35.13], [0.12, 7.81, 33.94], [4.88, 9.14, 31.63]], "relaxed_positions_A": [[1.29, 7.73, 7.22], [1.28, 3.78, 7.7], [3.86, 5.86, 8.45], [1.29, 0.98, 8.92], [3.86, 9.0, 9.57], [3.86, 3.12, 10.55], [1.29, 6.47, 10.91], [1.28, 0.75, 12.08], [3.86, 8.6, 12.78], [1.29, 3.81, 12.83], [3.86, 5.54, 13.6], [3.86, 1.68, 14.68], [1.29, 7.89, 14.98], [1.29, 4.03, 16.06], [3.86, 5.76, 16.83], [1.29, 0.97, 16.89], [3.86, 8.82, 17.65], [3.86, 3.11, 18.74], [1.29, 6.46, 19.04], [1.29, 0.75, 20.12], [3.86, 8.6, 20.89], [1.29, 3.81, 20.94], [3.86, 5.54, 21.71], [3.86, 1.68, 22.79], [1.29, 7.89, 23.09], [1.29, 4.03, 24.17], [3.86, 5.76, 24.94], [1.29, 0.97, 25.0], [3.86, 8.86, 25.82], [3.85, 2.92, 26.64], [1.24, 6.56, 26.94], [1.35, 0.65, 28.51], [3.95, 8.71, 29.04], [1.24, 3.79, 28.55], [3.78, 5.69, 29.07], [4.14, 2.26, 30.42], [2.65, 9.38, 43.22], [0.94, 9.38, 41.94], [1.77, 1.4, 40.68], [2.57, 9.37, 38.55], [1.77, 1.41, 36.36], [0.94, 9.38, 35.13], [2.71, 9.36, 33.85], [1.7, 1.22, 31.76], [2.65, 3.0, 43.22], [0.94, 3.0, 41.94], [1.77, 4.59, 40.68], [2.57, 2.99, 38.55], [1.76, 4.56, 36.37], [0.94, 2.98, 35.08], [2.66, 3.03, 33.8], [1.52, 3.85, 31.16], [0.08, 1.4, 43.22], [3.51, 1.4, 41.94], [4.34, 3.0, 40.68], [5.14, 1.4, 38.55], [4.34, 3.0, 36.35], [3.47, 1.41, 35.11], [0.07, 1.37, 33.93], [3.63, 4.91, 31.84], [2.65, 6.19, 43.22], [0.94, 6.19, 41.94], [1.77, 7.78, 40.68], [2.57, 6.18, 38.55], [1.77, 7.8, 36.41], [0.93, 6.18, 35.19], [2.64, 6.22, 33.95], [2.58, 7.98, 31.41], [0.08, 4.59, 43.22], [3.51, 4.59, 41.94], [4.34, 6.19, 40.68], [5.14, 4.59, 38.55], [4.33, 6.17, 36.4], [3.51, 4.6, 35.12], [0.12, 4.61, 33.86], [0.64, 6.41, 31.66], [0.08, 7.78, 43.22], [3.51, 7.78, 41.94], [4.34, 9.38, 40.68], [5.14, 7.78, 38.55], [4.33, 9.39, 36.4], [3.51, 7.78, 35.17], [0.11, 7.77, 33.98], [4.93, 9.11, 31.66]], "largest_force_eV_per_A": 0.034}, "notes_on_the_results": {"warnings": ["The Fermi level has reached r²SCAN's own conduction band, whose carriers hold it back, so the barriers are less sure. The edges are read just behind the relaxed atoms.", "A negative barrier's size isn't reliable, since the edges were corrected after the charge had settled, and the k-mesh misses the band's extremum. It means that there is little or no barrier, and that the other is about the gap.", "The joined cell has rearranged, moving an atom of Ga in Ta₂GaC by 2.1 Å, and another search could end elsewhere."]}, "run_times": ["structure search with the learned potential PET-MAD and D3 (84 atoms): 110 s on 16 vCPUs (AMD EPYC).", "r²SCAN+rVV10 potentials and edges of a bulk crystal in our DFT code (12 atoms): 7 s on 16 vCPUs (AMD EPYC).", "HSE06 band edges of a bulk crystal in our DFT code (12 atoms): 15 s on 16 vCPUs (Intel Xeon).", "r²SCAN+rVV10 relaxation of a slab in our DFT code, 5 runs (36 to 84 atoms): 68 to 429 s each on 16 vCPUs (Intel Xeon).", "r²SCAN+rVV10 single point of a slab in our DFT code, 5 runs (36 to 84 atoms): 23 to 270 s each on 16 vCPUs (Intel Xeon)."]}